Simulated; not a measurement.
{"formula": "K2Cu2SeS", "space_group": "Amm2", "property": "effective masses", "method": {"name": "r²SCAN+rVV10 without spin–orbit coupling or phonons, as the bare bands' conductivity masses, averaged over each edge's carriers at 300 K", "program": "The DFT code and BoltzTraP2 26.3.1", "known_error": "In our tests against HSE06 with spin–orbit coupling, r²SCAN's mean masses were 8% off for the electrons of 12 semiconductors and 13% off for the holes of nine, which were mostly too light."}, "notes": ["A carrier's mass is the harmonic mean over directions.", "The distance to the next band is the least at one k-point, among the states within 0.1 eV of the edge.", "Coordinates of k are in the reciprocal axes of the conventional cell.", "The remaining notes are on the crystal's structure and ground state.", "r²SCAN+rVV10 puts Cu's and Ag's filled d levels too high, so such a compound's gap is typically 0.6 to 1.1 eV too narrow, and can close."], "values": {"electron_mass_mₑ": 0.38, "electron_masses_by_direction_mₑ": {"along a": 0.16, "along c": 1.2, "along b": 1.5}, "electron_density_of_states_mass_mₑ": 0.63, "effective_density_of_conduction_states_at_300_K_per_cm3": 1.3e+19, "conduction_bottom_at": "Γ", "distance_to_the_next_conduction_band_eV": 0.31, "hole_mass_mₑ": 0.63, "hole_masses_by_direction_mₑ": {"along a": 0.22, "along c": 8.5, "along b": 17}, "hole_density_of_states_mass_mₑ": 2.4, "effective_density_of_valence_states_at_300_K_per_cm3": 9.2e+19, "valence_top_at": "zone-boundary point k = (0, 0, 1)", "distance_to_the_next_valence_band_eV": 0.16}, "structure": {"cell": {"a": 4.888, "b": 4.723, "c": 14.391}, "sites": [["K", "2a", 0, 0, 0], ["K", "2b", 0.5, 0, 0.2987], ["Cu", "4c", 0.251, 0, 0.6424], ["Se", "2a", 0, 0, 0.7749], ["S", "2b", 0.5, 0, 0.5196]], "relaxed_in": "r²SCAN+rVV10", "starting_structure": "a guess, made by putting other elements into another crystal's structure, and relaxing or resizing it with learned potentials"}, "ground_state": {"method": "r²SCAN+rVV10", "program": "dft", "energy_above_hull_meV_per_atom": 27, "magnetic_order": "none"}, "run_times": {"this_property": ["r²SCAN+rVV10 single point with band energies, 2 runs (6 atoms, 75 k-points): 18 s (bands at 62 k-points) and 35 s (bands at 145 k-points) on 4 vCPUs (Intel Xeon).", "r²SCAN+rVV10 single point with band energies, 4 runs (6 atoms, 75 k-points): from 12 s (bands at 248 k-points) to 17 s (bands at 256 k-points) on 16 vCPUs (Intel Xeon), summing to 54 s.", "BoltzTraP2, band interpolation and Boltzmann transport (6 atoms, 4 bands, 683 irreducible k-points): 22 s on 4 vCPUs (Intel Xeon).", "Together these used 19 vCPU-minutes."]}}